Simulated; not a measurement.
{"series": "Adsorption of compounds of Mo on Si(110), with one H on each top Si atom", "what_changes": "the ligands", "about": "These values are gathered from the members' own records, and the series may have further members that aren't given here. A pair of members is compared in the methods that have both. The methods disagree on it if two put it in opposite orders, each by more than any stated margin, and it's otherwise too close to tell if one is within that margin. Signs are counted likewise. A percentage is null where the mean size is within the margin. Agreement between methods doesn't show that they're right.", "quantities": [{"quantity": "adsorption energy, in eV", "methods_and_checks": ["Plane-wave PAW DFT, with one adsorbate in a periodic slab's cell. A learned potential proposed the poses, r²SCAN+rVV10 relaxed the best, and the other functionals took its lowest structure, which they relaxed again on metals and left as it was elsewhere, so another form may be lower in them. Each value is for the lowest structure found in which the adsorbate stays whole, counted from the clean slab and the free adsorbate, and is negative for binding. A member that reacted in every start, or in effect in its lowest structure, is missing. Reactions weren't searched for and no barrier was calculated, so a member with no remark on a lower product may be only metastable too. Members can also differ in their cell, as each one's coverage shows, and unlike surfaces in their slab's thickness and in how fully they're ended."], "members": [{"member": "MoO2Cl2", "note": "0.8 per nm²; no bond to the surface; the search also met a lower product of a reaction, at -0.59 eV in r²SCAN+rVV10; its class is unchecked against measurements", "r²SCAN+rVV10": -0.35, "rev-vdW-DF2": -0.32, "RPBE-D3": -0.37, "HSE06-D3": -0.51, "ωB97M-V": -0.4}, {"member": "MoCl5", "note": "0.8 per nm²; no bond to the surface; on a denser k-mesh than usual; this state may have a partly filled band, so its energy may depend more than usual on the coverage; its class is unchecked against measurements; its own record has a doubt", "r²SCAN+rVV10": -0.55, "rev-vdW-DF2": -0.53, "RPBE-D3": -0.57}, {"member": "Mo(CO)6", "note": "0.8 per nm²; no bond to the surface; its class is unchecked against measurements", "r²SCAN+rVV10": -0.33, "rev-vdW-DF2": -0.3, "RPBE-D3": -0.33, "HSE06-D3": -0.42, "ωB97M-V": -0.39}], "agreement": {"margin": 0.05, "all methods": {"on_each_member's_sign": {"agree": 3, "disagree": 0}, "on_each_pair's_order": {"agree": 2, "disagree": 0, "too_close_to_tell": 1}}, "rev-vdW-DF2 against r²SCAN+rVV10": {"on_each_member's_sign": {"agree": 3, "disagree": 0}, "on_each_pair's_order": {"agree": 2, "disagree": 0, "too_close_to_tell": 1}, "mean_difference": 0.0267, "mean_absolute_difference_as_percent_of_the_mean_size": 6.5, "mean_absolute_difference_in_changes_between_members_as_percent_of_their_mean_size": 4.5}, "RPBE-D3 against r²SCAN+rVV10": {"on_each_member's_sign": {"agree": 3, "disagree": 0}, "on_each_pair's_order": {"agree": 2, "disagree": 0, "too_close_to_tell": 1}, "mean_difference": -0.0133, "mean_absolute_difference_as_percent_of_the_mean_size": 3.3, "mean_absolute_difference_in_changes_between_members_as_percent_of_their_mean_size": 9.1}, "HSE06-D3 against r²SCAN+rVV10": {"on_each_member's_sign": {"agree": 2, "disagree": 0}, "on_each_pair's_order": {"agree": 0, "disagree": 0, "too_close_to_tell": 1}, "mean_difference": -0.125, "mean_absolute_difference_as_percent_of_the_mean_size": 36.8, "mean_absolute_difference_in_changes_between_members_as_percent_of_their_mean_size": null}, "ωB97M-V against r²SCAN+rVV10": {"on_each_member's_sign": {"agree": 2, "disagree": 0}, "on_each_pair's_order": {"agree": 0, "disagree": 0, "too_close_to_tell": 1}, "mean_difference": -0.055, "mean_absolute_difference_as_percent_of_the_mean_size": 16.2, "mean_absolute_difference_in_changes_between_members_as_percent_of_their_mean_size": null}}}]}